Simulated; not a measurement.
{"material": "Pmc2₁ ScAlN₂(010) [wurtzite (10-10)] on C2/m ZnV₂O₆(001)", "family": "junctions of semiconductors and insulators", "design": {"substrate": "ZnV2O6", "film": "ScAlN2", "fit": 1}, "method": "One abrupt interface between two stoichiometric slabs in vacuum, at 0 K, with the film strained to the substrate. Indices are on the axes of each space group's standard setting. Each crystal was relaxed beforehand in r²SCAN+rVV10 in VASP. The learned potential PET-MAD ranked its faces and endings, and with D3 chose the arrangement, and but for magnetic metals and some other magnets set the film's thinning and inner displacements and each slab's far face, which DFT holds as they are. r²SCAN+rVV10 in our DFT code (PAW, 480 eV, dipole correction) relaxed up to 6 Å on each side of the interface, and the same atoms of each slab alone, for up to three pairs of endings. The values are those of the pair with the highest work of separation less the cost of its two cuts, which is the potential's less what the bare slabs gain in DFT. Band edges are those of the unstrained bulk crystals in HSE06, plus any spin–orbit shift from r²SCAN in VASP, lined up by the atoms' potentials in each slab's middle, and followed to the interface along any field there.", "check_against_measurements": {"summary": "The valence offsets were compared with published measurements on 103 pairs, whatever face was measured, and the conduction offsets on 40, many of them derived from measured gaps. They were 0.91 and 0.93 eV off (root mean square). Half of the valence offsets were within 0.38 eV, but 19 missed by over 1 eV, and the worst by 3.9 eV. Sorted afterwards, those with a face that is said to be made neutral by a partly filled plane, or with a warning of a field, did no better than predicting no change, and those with a gap of over 6 eV were about 1.2 eV off. The work and the dipole are unchecked. About a fifth of the library was added after this comparison: most of its magnets, ordered alloys and semimetals, every crystal of over 24 atoms, and those with Pr, Nd or a noble gas.", "properties": {"valence offset": {"bar": "missed, with a mean error in a change of 0.92 eV, against a bar of 0.35 and 1.76 for predicting no change", "least_change_taken_as_resolved": "0.95 eV"}, "conduction offset": {"bar": "missed, with a mean error in a change of 0.70 eV, against a bar of 0.35 and 1.42 for predicting no change", "least_change_taken_as_resolved": "0.95 eV"}}}, "known_limit": "Our DFT code often warns that a k-mesh, which is shifted off Γ, lacks the crystal's symmetry. For 107 bulk crystals with that warning, the HSE06 gaps were within 0.1 eV of VASP's. Its effect on the slabs is untested.", "warnings": ["Under this face, ScAlN₂'s ordered cell has planes with unlike shares of Sc and Al, where a random alloy's are alike. So its bare levels and the values belong to this ordering and ending, and needn't be the alloy's.", "ScAlN₂ is a small ordered cell, which stands for a crystal whose mixed atoms are usually disordered. Its gap and band edges may differ from a random one's by a few tenths of an eV.", "Nothing tests how far the two crystals would react in time, or whether this interface could be grown. Other faces, endings or oxygen contents can give very different values."], "caution": "Some of these results are doubtful; see the notes after them.", "substrate": {"formula": "ZnV2O6", "space_group": "C2/m", "lattice_lengths_A": [9.21, 3.495, 6.505], "face": "(001)", "cells_in_the_ending": 1, "outer_planes_before_relaxing": "O, V at 0.5 Å, O at 0.9 Å, O at 2.0 Å", "on_the_relaxed_bare_face": "each element's outermost atom lies at a depth of 0.0 Å for O, 0.6 Å for V and 2.8 Å for Zn", "hse06_gap_eV": 3.58, "r2scan_rvv10_gap_without_spin_orbit_coupling_eV": 2.41, "spin_orbit_coupling_included": true, "bare_ionisation_energy_eV": 7.69, "bare_electron_affinity_eV": 4.1}, "film": {"formula": "ScAlN2", "space_group": "Pmc2_1", "lattice_lengths_A": [3.322, 5.916, 4.934], "face": "(010)", "cells_in_the_ending": 1, "outer_planes_before_relaxing": "ScN, AlN at 1.0 Å, AlN at 2.8 Å", "on_the_relaxed_bare_face": "each element's outermost atom lies at a depth of 0.0 Å for Sc, 0.0 Å for N and 0.9 Å for Al", "note": "The lattice lengths are the unstrained crystal's, and the bare levels the strained film's.", "hse06_gap_eV": 4.21, "r2scan_rvv10_gap_without_spin_orbit_coupling_eV": 3.37, "spin_orbit_coupling_included": false, "bare_ionisation_energy_eV": 4.47, "bare_electron_affinity_eV": 0.26}, "fit": "4 cells of ScAlN₂(010) on 4 of ZnV₂O₆(001), with [001] along [1-10], in 64.4 Å² and 272 atoms; the film is strained by −0.2% and −1.6% in the plane and +0.9% along its normal", "values": {"valence_offset_eV": 1.08, "conduction_offset_eV": 1.7, "work_of_separation_J_per_m2": 2.13, "shortest_distance_across_A": 1.89, "interface_dipole_eV": -2.14, "alignment": "staggered (type II), with the lower conduction edge in ZnV₂O₆ and the higher valence edge in ScAlN₂"}, "standard_errors": {}, "definitions": {"valence_offset_eV": "The film's valence edge less the substrate's.", "conduction_offset_eV": "The film's conduction edge less the substrate's.", "work_of_separation_J_per_m2": "The energy to part the interface into two relaxed slabs, with the film still strained.", "shortest_distance_across_A": "The shortest distance between an atom of the substrate and one of the film.", "interface_dipole_eV": "How far joining raises the film's levels against the substrate's, from where a common vacuum level puts them."}, "search": ["the learned potential PET-MAD, with D3's dispersion, relaxed 32 placings, and has a work of separation of 2.12 J/m² for this one", "ZnV₂O₆ ends, before relaxing and in one cell of its face, in O, V at 0.5 Å, O at 0.9 Å, O at 2.0 Å", "ScAlN₂ ends, before relaxing and in one cell of its face, in ScN, AlN at 1.0 Å, AlN at 2.8 Å", "ScAlN₂'s indices are on its ordered cell's axes, and its (010) is the (10-10) face of its parent wurtzite"], "other_endings": [], "bonding": "shortest distance across 1.89 Å (N–V, the film's atom first); contacts within 1.17 times their covalent radii and 0.7 Å of both atoms' shortest: N–V 6.2 per nm² at 1.89–2.19 Å, Sc–O 15.5 per nm² at 2.10–2.67 Å, Sc–V 1.6 per nm² at 2.86 Å", "structure": {"cell_A": [[1.748, 4.605, 0.0], [-12.234, 4.605, 0.0], [0.0, 0.0, 60.48]], "symbols": "O V O O Zn O O V O O V O O Zn O O V O O V O O Zn O O V O O V O O Zn O O V O O V O O Zn O O V O O V O O Zn O O V O O V O O Zn O O V O O V O O Zn O O V O O V O O Zn O O V O O V O O Zn O O V O O V O O Zn O O V O O V O O Zn O O V O O V O O Zn O O V O O V O O Zn O O V O O V O O Zn O O V O O V O O Zn O O V O Sc N Al N N Al N Sc Sc N Al N N Al N Sc Sc N Al N N Al N Sc Sc N Al N N Al N Sc Sc N Al N N Al N Sc Sc N Al N N Al N Sc Sc N Al N N Al N Sc Sc N Al N N Al N Sc Sc N Al N N Al N Sc Sc N Al N N Al N Sc Sc N Al N N Al N Sc Sc N Al N N Al N Sc Sc N Al N N Al N Sc Sc N Al N N Al N Sc Sc N Al N N Al N Sc Sc N Al N N Al N Sc", "substrate_atoms": 144, "positions_from_the_learned_potential_A": [[-8.74, 3.44, 6.8], [-8.73, 8.27, 7.43], [-6.99, 5.23, 7.93], [-8.73, 7.35, 8.82], [-6.99, 6.27, 9.57], [-8.74, 5.07, 10.24], [-6.99, 7.21, 11.28], [-8.74, 4.25, 11.68], [-10.49, 4.49, 12.21], [-8.74, 5.9, 12.97], [-6.99, 6.15, 13.49], [-6.99, 7.8, 13.88], [-6.99, 5.33, 14.94], [-8.74, 4.15, 15.59], [-8.74, 7.58, 16.24], [-8.74, 5.11, 17.3], [-8.74, 6.76, 17.69], [-6.99, 7.01, 18.21], [-8.74, 8.43, 18.97], [-8.74, 4.08, 19.48], [-8.74, 5.72, 19.87], [-6.99, 7.86, 20.94], [-8.74, 6.68, 21.58], [-6.99, 5.5, 22.23], [-8.74, 7.64, 23.29], [-6.99, 4.68, 23.68], [-8.74, 4.94, 24.2], [-6.97, 6.42, 24.94], [-8.68, 6.51, 25.63], [-8.8, 8.13, 26.1], [-8.38, 5.72, 27.04], [-6.62, 4.72, 27.46], [-9.44, 4.26, 29.03], [-6.42, 7.03, 30.48], [-8.29, 4.09, 30.19], [-9.72, 7.24, 30.57], [-5.24, 3.44, 6.8], [-6.99, 3.67, 7.43], [-3.49, 5.23, 7.93], [-6.99, 2.74, 8.82], [-3.5, 6.27, 9.57], [-5.24, 5.07, 10.24], [-5.24, 2.61, 11.28], [-5.24, 4.25, 11.68], [-6.99, 4.49, 12.21], [-5.24, 5.9, 12.97], [-3.5, 6.15, 13.49], [-5.24, 3.2, 13.88], [-3.5, 5.33, 14.94], [-5.24, 4.15, 15.59], [-6.99, 2.98, 16.24], [-5.24, 5.11, 17.3], [-5.24, 6.76, 17.69], [-5.24, 2.41, 18.21], [-6.99, 3.82, 18.97], [-5.24, 4.08, 19.48], [-5.24, 5.72, 19.87], [-5.24, 3.25, 20.94], [-5.24, 6.68, 21.58], [-3.5, 5.5, 22.23], [-6.99, 3.04, 23.29], [-3.5, 4.68, 23.68], [-5.24, 4.94, 24.2], [-3.48, 6.36, 24.95], [-5.24, 6.68, 25.43], [-6.94, 3.71, 25.81], [-5.19, 5.99, 26.94], [-3.28, 4.53, 27.53], [-4.91, 3.73, 28.2], [-3.72, 6.38, 29.95], [-5.18, 3.41, 29.89], [-6.76, 4.55, 29.49], [-10.49, 8.05, 6.8], [0.0, 3.67, 7.43], [-10.48, 5.23, 7.93], [0.0, 2.74, 8.82], [-10.49, 6.27, 9.57], [0.0, 0.46, 10.24], [-10.48, 7.21, 11.28], [-10.48, 8.85, 11.68], [-0.0, 4.49, 12.21], [-0.0, 1.29, 12.97], [-10.49, 6.15, 13.49], [-10.49, 7.8, 13.88], [-10.49, 5.33, 14.94], [-10.49, 8.76, 15.59], [-0.0, 2.98, 16.24], [-0.0, 0.51, 17.3], [0.0, 2.15, 17.69], [-10.49, 7.01, 18.21], [-0.0, 3.82, 18.97], [-10.49, 8.68, 19.48], [0.0, 1.12, 19.87], [-10.49, 7.86, 20.94], [-0.0, 2.08, 21.58], [-10.49, 5.5, 22.23], [-0.0, 3.04, 23.29], [-10.49, 4.68, 23.68], [-0.0, 0.33, 24.2], [-10.48, 6.2, 25.2], [-0.03, 1.89, 25.55], [-0.1, 3.52, 25.89], [-0.29, 1.03, 26.96], [-11.09, 4.29, 27.81], [-11.0, 7.79, 28.24], [-11.63, 5.4, 29.39], [-11.19, 6.94, 29.71], [-0.3, 3.2, 30.55], [-1.75, 3.44, 6.8], [-3.49, 3.67, 7.43], [0.0, 5.23, 7.93], [-3.49, 2.74, 8.82], [-1.75, 1.67, 9.57], [-1.75, 5.07, 10.24], [-1.75, 2.61, 11.28], [-1.75, 4.25, 11.68], [-3.5, 4.49, 12.21], [-1.75, 5.9, 12.97], [-1.75, 1.55, 13.49], [-1.75, 3.2, 13.88], [-1.75, 0.73, 14.94], [-1.75, 4.15, 15.59], [-3.5, 2.98, 16.24], [-1.75, 5.11, 17.3], [-3.5, 2.15, 17.69], [-1.75, 2.41, 18.21], [-3.5, 3.82, 18.97], [-1.75, 4.08, 19.48], [-1.75, 5.72, 19.87], [-1.75, 3.25, 20.94], [-3.5, 2.08, 21.58], [-1.75, 0.9, 22.23], [-3.5, 3.04, 23.29], [0.0, 4.68, 23.68], [-1.75, 4.94, 24.2], [-1.78, 1.7, 24.95], [-3.49, 1.96, 25.46], [-3.45, 3.59, 25.81], [-1.78, 5.74, 26.97], [-0.25, 4.49, 27.64], [-1.84, 3.45, 28.5], [-2.41, 1.07, 29.76], [-2.06, 2.66, 30.05], [-3.51, 3.78, 30.31], [-11.61, 6.21, 53.68], [-10.88, 8.11, 53.66], [-9.2, 7.94, 52.79], [-10.27, 5.13, 52.64], [-9.39, 7.44, 50.98], [-10.06, 5.69, 50.85], [-11.73, 5.89, 49.92], [-10.75, 8.48, 49.87], [-11.63, 6.18, 47.8], [-10.86, 8.2, 47.76], [-9.19, 8.0, 46.81], [-10.27, 5.15, 46.68], [-9.4, 7.45, 45.04], [-10.06, 5.69, 44.91], [-11.73, 5.89, 43.96], [-10.75, 8.48, 43.91], [-11.63, 6.18, 41.84], [-10.86, 8.2, 41.79], [-9.19, 8.0, 40.84], [-10.27, 5.15, 40.71], [-9.4, 7.45, 39.07], [-10.06, 5.69, 38.94], [-11.73, 5.89, 37.99], [-10.75, 8.48, 37.94], [-11.62, 6.18, 35.9], [-10.87, 8.21, 35.86], [-9.17, 7.96, 34.96], [-10.23, 5.09, 34.85], [-9.4, 7.38, 33.25], [-10.14, 5.64, 33.08], [-11.77, 5.77, 32.3], [-10.71, 8.49, 32.07], [-8.55, 5.05, 53.68], [-7.82, 6.96, 53.66], [-6.14, 6.79, 52.79], [-7.21, 3.98, 52.64], [-6.33, 6.29, 50.98], [-7.0, 4.54, 50.85], [-8.67, 4.74, 49.92], [-7.69, 7.33, 49.87], [-8.57, 5.03, 47.8], [-7.8, 7.04, 47.76], [-6.13, 6.84, 46.81], [-7.21, 3.99, 46.68], [-6.34, 6.3, 45.04], [-7.0, 4.54, 44.91], [-8.67, 4.74, 43.96], [-7.69, 7.33, 43.91], [-8.57, 5.03, 41.84], [-7.8, 7.04, 41.79], [-6.13, 6.84, 40.84], [-7.21, 3.99, 40.71], [-6.34, 6.3, 39.07], [-7.0, 4.54, 38.94], [-8.67, 4.74, 37.99], [-7.69, 7.33, 37.94], [-8.52, 5.0, 35.9], [-7.76, 7.01, 35.87], [-6.13, 6.8, 34.86], [-7.2, 3.94, 34.73], [-6.39, 6.24, 33.12], [-6.97, 4.47, 32.99], [-8.65, 4.76, 31.92], [-7.95, 6.93, 31.93], [-5.49, 3.9, 53.68], [-4.77, 5.81, 53.66], [-3.09, 5.64, 52.79], [-4.15, 2.83, 52.64], [-3.28, 5.14, 50.98], [-3.94, 3.39, 50.85], [-5.61, 3.59, 49.92], [-4.63, 6.18, 49.87], [-5.51, 3.88, 47.8], [-4.74, 5.89, 47.76], [-3.07, 5.69, 46.81], [-4.15, 2.84, 46.68], [-3.28, 5.15, 45.04], [-3.95, 3.39, 44.91], [-5.61, 3.59, 43.96], [-4.63, 6.18, 43.91], [-5.51, 3.88, 41.84], [-4.74, 5.89, 41.79], [-3.07, 5.69, 40.84], [-4.15, 2.84, 40.71], [-3.28, 5.15, 39.07], [-3.95, 3.39, 38.94], [-5.61, 3.59, 37.99], [-4.63, 6.18, 37.94], [-5.49, 3.86, 35.85], [-4.72, 5.88, 35.8], [-3.07, 5.71, 34.78], [-4.16, 2.87, 34.66], [-3.26, 5.21, 32.96], [-3.9, 3.42, 32.88], [-5.64, 3.63, 31.91], [-4.74, 6.16, 31.83], [-2.43, 2.75, 53.68], [-1.71, 4.66, 53.66], [-0.03, 4.48, 52.79], [-1.09, 1.68, 52.64], [-0.22, 3.99, 50.98], [-0.88, 2.24, 50.85], [-2.55, 2.44, 49.92], [-1.57, 5.03, 49.87], [-2.45, 2.73, 47.8], [-1.68, 4.74, 47.76], [-0.01, 4.54, 46.81], [-1.1, 1.69, 46.68], [-0.22, 3.99, 45.04], [-0.89, 2.24, 44.91], [-2.56, 2.44, 43.96], [-1.58, 5.03, 43.91], [-2.45, 2.73, 41.84], [-1.68, 4.74, 41.79], [-0.01, 4.54, 40.84], [-1.1, 1.69, 40.71], [-0.22, 3.99, 39.07], [-0.89, 2.24, 38.94], [-2.56, 2.44, 37.99], [-1.58, 5.03, 37.94], [-2.49, 2.76, 35.87], [-1.72, 4.78, 35.82], [-0.03, 4.57, 34.91], [-1.11, 1.72, 34.84], [-0.25, 4.05, 33.16], [-0.83, 2.24, 33.06], [-2.45, 2.43, 32.06], [-1.47, 5.03, 31.85]], "relaxed_positions_A": [[-8.74, 3.44, 6.8], [-8.73, 8.27, 7.43], [-6.99, 5.23, 7.93], [-8.73, 7.35, 8.82], [-6.99, 6.27, 9.57], [-8.74, 5.07, 10.24], [-6.99, 7.21, 11.28], [-8.74, 4.25, 11.68], [-10.49, 4.49, 12.21], [-8.74, 5.9, 12.97], [-6.99, 6.15, 13.49], [-6.99, 7.8, 13.88], [-6.99, 5.33, 14.94], [-8.74, 4.15, 15.59], [-8.74, 7.58, 16.24], [-8.74, 5.11, 17.3], [-8.74, 6.76, 17.69], [-6.99, 7.01, 18.21], [-8.74, 8.43, 18.97], [-8.74, 4.08, 19.48], [-8.74, 5.72, 19.87], [-6.99, 7.86, 20.94], [-8.74, 6.68, 21.58], [-6.99, 5.5, 22.23], [-8.74, 7.64, 23.29], [-6.99, 4.68, 23.68], [-8.74, 4.94, 24.2], [-6.98, 6.39, 24.99], [-8.69, 6.43, 25.71], [-8.88, 8.01, 26.25], [-8.32, 5.63, 27.09], [-6.58, 4.69, 27.46], [-9.47, 4.28, 29.03], [-6.33, 7.11, 30.41], [-8.25, 4.17, 30.13], [-9.67, 6.94, 30.51], [-5.24, 3.44, 6.8], [-6.99, 3.67, 7.43], [-3.49, 5.23, 7.93], [-6.99, 2.74, 8.82], [-3.5, 6.27, 9.57], [-5.24, 5.07, 10.24], [-5.24, 2.61, 11.28], [-5.24, 4.25, 11.68], [-6.99, 4.49, 12.21], [-5.24, 5.9, 12.97], [-3.5, 6.15, 13.49], [-5.24, 3.2, 13.88], [-3.5, 5.33, 14.94], [-5.24, 4.15, 15.59], [-6.99, 2.98, 16.24], [-5.24, 5.11, 17.3], [-5.24, 6.76, 17.69], [-5.24, 2.41, 18.21], [-6.99, 3.82, 18.97], [-5.24, 4.08, 19.48], [-5.24, 5.72, 19.87], [-5.24, 3.25, 20.94], [-5.24, 6.68, 21.58], [-3.5, 5.5, 22.23], [-6.99, 3.04, 23.29], [-3.5, 4.68, 23.68], [-5.24, 4.94, 24.2], [-3.48, 6.34, 24.93], [-5.22, 6.66, 25.42], [-6.92, 3.7, 25.8], [-5.12, 5.96, 26.94], [-3.37, 4.57, 27.51], [-4.99, 3.68, 28.17], [-3.55, 6.42, 30.0], [-5.11, 3.47, 29.9], [-6.7, 4.67, 29.5], [-10.49, 8.05, 6.8], [0.0, 3.67, 7.43], [-10.48, 5.23, 7.93], [0.0, 2.74, 8.82], [-10.49, 6.27, 9.57], [0.0, 0.46, 10.24], [-10.48, 7.21, 11.28], [-10.48, 8.85, 11.68], [0.0, 4.49, 12.21], [0.0, 1.29, 12.97], [-10.49, 6.15, 13.49], [-10.49, 7.8, 13.88], [-10.49, 5.33, 14.94], [-10.49, 8.76, 15.59], [0.0, 2.98, 16.24], [0.0, 0.51, 17.3], [0.0, 2.15, 17.69], [-10.49, 7.01, 18.21], [0.0, 3.82, 18.97], [-10.49, 8.68, 19.48], [0.0, 1.12, 19.87], [-10.49, 7.86, 20.94], [0.0, 2.08, 21.58], [-10.49, 5.5, 22.23], [0.0, 3.04, 23.29], [-10.49, 4.68, 23.68], [0.0, 0.33, 24.2], [-10.49, 6.05, 25.3], [-0.04, 1.7, 25.73], [-0.11, 3.32, 26.07], [-0.35, 0.79, 27.12], [-11.27, 3.95, 28.01], [-11.16, 7.39, 28.46], [-11.81, 4.9, 29.69], [-11.25, 6.48, 29.96], [-0.4, 3.08, 30.44], [-1.75, 3.44, 6.8], [-3.49, 3.67, 7.43], [0.0, 5.23, 7.93], [-3.49, 2.74, 8.82], [-1.75, 1.67, 9.57], [-1.75, 5.07, 10.24], [-1.75, 2.61, 11.28], [-1.75, 4.25, 11.68], [-3.5, 4.49, 12.21], [-1.75, 5.9, 12.97], [-1.75, 1.55, 13.49], [-1.75, 3.2, 13.88], [-1.75, 0.73, 14.94], [-1.75, 4.15, 15.59], [-3.5, 2.98, 16.24], [-1.75, 5.11, 17.3], [-3.5, 2.15, 17.69], [-1.75, 2.41, 18.21], [-3.5, 3.82, 18.97], [-1.75, 4.08, 19.48], [-1.75, 5.72, 19.87], [-1.75, 3.25, 20.94], [-3.5, 2.08, 21.58], [-1.75, 0.9, 22.23], [-3.5, 3.04, 23.29], [0.0, 4.68, 23.68], [-1.75, 4.94, 24.2], [-1.76, 1.6, 25.03], [-3.49, 1.94, 25.49], [-3.46, 3.58, 25.8], [-1.83, 5.75, 26.98], [-0.28, 4.33, 27.83], [-1.99, 3.42, 28.41], [-2.37, 1.0, 29.69], [-2.06, 2.63, 29.99], [-3.47, 3.91, 30.27], [-11.59, 6.27, 53.56], [-10.86, 8.18, 53.53], [-9.18, 8.0, 52.67], [-10.25, 5.2, 52.52], [-9.37, 7.51, 50.86], [-10.03, 5.76, 50.73], [-11.7, 5.96, 49.8], [-10.73, 8.55, 49.75], [-11.6, 6.25, 47.68], [-10.84, 8.26, 47.63], [-9.17, 8.06, 46.68], [-10.25, 5.21, 46.56], [-9.38, 7.51, 44.91], [-10.04, 5.76, 44.79], [-11.71, 5.96, 43.84], [-10.73, 8.55, 43.79], [-11.6, 6.25, 41.71], [-10.84, 8.26, 41.66], [-9.17, 8.06, 40.72], [-10.25, 5.21, 40.59], [-9.38, 7.51, 38.94], [-10.04, 5.76, 38.82], [-11.71, 5.96, 37.87], [-10.73, 8.55, 37.82], [-11.6, 6.26, 35.77], [-10.85, 8.28, 35.71], [-9.17, 8.07, 34.8], [-10.23, 5.21, 34.68], [-9.4, 7.54, 33.06], [-10.08, 5.76, 32.92], [-11.69, 5.95, 32.04], [-10.65, 8.63, 31.75], [-8.53, 5.12, 53.56], [-7.8, 7.03, 53.53], [-6.12, 6.85, 52.67], [-7.19, 4.04, 52.52], [-6.31, 6.36, 50.86], [-6.98, 4.6, 50.73], [-8.65, 4.81, 49.8], [-7.67, 7.4, 49.75], [-8.55, 5.1, 47.68], [-7.78, 7.11, 47.63], [-6.11, 6.91, 46.68], [-7.19, 4.06, 46.56], [-6.32, 6.36, 44.91], [-6.98, 4.61, 44.79], [-8.65, 4.81, 43.84], [-7.67, 7.4, 43.79], [-8.55, 5.1, 41.71], [-7.78, 7.11, 41.66], [-6.11, 6.91, 40.72], [-7.19, 4.06, 40.59], [-6.32, 6.36, 38.94], [-6.98, 4.61, 38.82], [-8.65, 4.81, 37.87], [-7.67, 7.4, 37.82], [-8.53, 5.08, 35.77], [-7.78, 7.09, 35.73], [-6.12, 6.87, 34.78], [-7.19, 4.01, 34.66], [-6.37, 6.3, 33.03], [-6.96, 4.53, 32.92], [-8.63, 4.77, 31.89], [-7.88, 7.02, 31.82], [-5.47, 3.97, 53.56], [-4.74, 5.88, 53.53], [-3.06, 5.7, 52.67], [-4.13, 2.89, 52.52], [-3.25, 5.2, 50.86], [-3.92, 3.45, 50.73], [-5.59, 3.65, 49.8], [-4.61, 6.24, 49.75], [-5.49, 3.95, 47.68], [-4.72, 5.96, 47.63], [-3.05, 5.76, 46.68], [-4.13, 2.91, 46.56], [-3.26, 5.21, 44.91], [-3.92, 3.46, 44.79], [-5.59, 3.66, 43.84], [-4.61, 6.25, 43.79], [-5.49, 3.95, 41.71], [-4.72, 5.96, 41.66], [-3.05, 5.76, 40.72], [-4.13, 2.91, 40.59], [-3.26, 5.21, 38.94], [-3.92, 3.46, 38.82], [-5.59, 3.66, 37.87], [-4.61, 6.25, 37.82], [-5.47, 3.93, 35.75], [-4.7, 5.93, 35.7], [-3.04, 5.76, 34.69], [-4.13, 2.92, 34.58], [-3.25, 5.24, 32.89], [-3.9, 3.46, 32.81], [-5.62, 3.68, 31.87], [-4.71, 6.21, 31.77], [-2.41, 2.82, 53.56], [-1.69, 4.73, 53.53], [-0.01, 4.55, 52.67], [-1.07, 1.74, 52.52], [-0.19, 4.05, 50.86], [-0.86, 2.3, 50.73], [-2.53, 2.5, 49.8], [-1.55, 5.09, 49.75], [-2.43, 2.79, 47.68], [-1.66, 4.81, 47.63], [0.01, 4.61, 46.68], [-1.07, 1.76, 46.56], [-0.2, 4.06, 44.91], [-0.87, 2.31, 44.79], [-2.53, 2.51, 43.84], [-1.55, 5.1, 43.79], [-2.43, 2.79, 41.71], [-1.66, 4.81, 41.66], [0.01, 4.61, 40.72], [-1.07, 1.76, 40.59], [-0.2, 4.06, 38.94], [-0.87, 2.31, 38.82], [-2.53, 2.51, 37.87], [-1.55, 5.1, 37.82], [-2.44, 2.81, 35.74], [-1.67, 4.82, 35.68], [0.01, 4.64, 34.72], [-1.06, 1.8, 34.65], [-0.18, 4.14, 32.93], [-0.81, 2.35, 32.88], [-2.5, 2.45, 31.95], [-1.54, 5.07, 31.7]], "largest_force_eV_per_A": 0.077}, "notes_on_the_results": {"warnings": ["The joined cell has rearranged, moving an atom of O in ZnV₂O₆ by 2.0 Å, and another search could end elsewhere.", "The crystals have begun to react or mix, and the values include that. These atoms have lost at least half of their shortest bonds to their own crystal, and are bonded to the other: 1 O of ZnV₂O₆ (from V to Sc)."]}, "run_times": ["structure search with the learned potential PET-MAD and D3 (272 atoms): 974 s on 16 vCPUs (AMD EPYC).", "r²SCAN+rVV10 potentials and edges of a bulk crystal in our DFT code, 2 runs (8 to 9 atoms): 4 to 8 s each on 16 vCPUs (AMD EPYC).", "HSE06 band edges of a bulk crystal in our DFT code, 2 runs (8 to 9 atoms): 5 to 9 s each on 16 vCPUs (AMD EPYC).", "r²SCAN+rVV10 relaxation of a slab in our DFT code, 3 runs (128 to 272 atoms): 129 to 3,080 s each on 16 vCPUs (Intel Xeon).", "r²SCAN+rVV10 single point of a slab in our DFT code, 3 runs (128 to 272 atoms): 78 to 477 s each on 16 vCPUs (Intel Xeon)."]}